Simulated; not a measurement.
{"title": "Diffusion of Al through Mo₂C, as an interstitial", "series": ["Al in conducting carbides, between the sites", "Guests in Mo₂C, between the sites"], "method": "Plane-wave PAW DFT in our DFT code, in a neutral periodic cell of the ideal crystal, of fixed size, at 0 K, with no zero-point energy or spin–orbit coupling. The learned potential PET-OMat-S 1.0 proposed starting structures, and gives none of the values. r²SCAN relaxed them with quicker settings: a 2×2×2 k-mesh, a smearing of 0.2 eV, coarser grids, larger cores for a host's late metals, and plane waves that fade out around 390 eV. r²SCAN's energies are single points at those structures, on a 6×6×5 mesh (interpolated from a coarser one) with that cutoff at 450 eV and a search for lower electronic and magnetic states, and are extrapolated from a smearing of 0.1 eV to none. PBEsol, RPBE and optB86b-vdW gave single points on the coarse mesh, with spin only where r²SCAN has moments and with those structures stretched to each one's own lattice, and take r²SCAN's correction for the mesh. HSE06 did likewise at r²SCAN's lattice, for r²SCAN's lowest form and highest saddle alone, though a hybrid on so coarse a mesh is unreliable in a conductor.", "search": "The potential found 13 forms and tried 53 paths between them. r²SCAN then made 21 relaxations, screened the saddles that could matter by single points, and made 7 climbing-image elastic bands, from bent starts. No saddle's vibrations were calculated. The search lets the guest push out a host atom that stays near, but adds no other defect to the ideal crystal. This is diffusion through the perfect lattice, while in a real film grain boundaries are often much faster.", "definitions": "The migration barrier is the highest saddle of the lowest path found on which the guest can travel without end, over the defect's lowest form. The highest saddle over the guest's own element is the solution energy plus the barrier. The guest comes from face-centred cubic Al. The host's formation energy takes its carbon from diamond. A relaxation volume is by how much the defect would swell the crystal at a fixed shape (which the bulk modulus also assumes), and directions are on the conventional cell's three axes.", "known_errors": "Interstitials' barriers in compounds haven't been checked against measurements. In tests, a final mesh 1.6 times as dense moved 9 barriers by 0.01 eV on average (0.4% of their size, and 0.03 eV at most), and 21 vacancies' formation energies by 0.03 eV on average (1.4% of their size, and 0.13 eV at most). Cells of twice the size moved 14 barriers by 0.09 eV on average (3.0% of their size, and 0.39 eV at most), and 12 vacancies' formation energies by 0.07 eV on average (2.3% of their size, and 0.29 eV at most). VASP in our DFT code's place moved 7 barriers by 0.01 eV on average (0.3% of their size, and 0.02 eV at most), and 4 vacancies' formation energies by 0.01 eV on average (0.3% of their size, and 0.02 eV at most). The search can miss a lower path or form. Of 53 routes that a test searched again, twice as hard and with other potentials, 4 ended with a saddle or a resting form over 0.1 eV lower, and 2 with one that much higher, by up to 23% of the barrier. ", "host": {"name": "Mo₂C", "structure": "anti-α-PbO₂ type", "space_group": "Pbcn (60)", "r²SCAN lattice constants, Å": [4.725, 6.052, 5.209], "r²SCAN bulk modulus, GPa": 308, "supercell": "144 sites, at least 12.05 Å from their images", "formation energy, eV per atom": {"r²SCAN": -0.17, "PBEsol": -0.2, "RPBE": -0.18, "optB86b-vdW": -0.19}, "r²SCAN mean Bader charges, e": {"Mo": 0.8, "C": -1.61}, "r²SCAN chemical potentials, in eV from the pure elements'": {"Mo-rich": {"Mo": 0.0, "C": -0.51}, "C-rich": {"Mo": -0.25, "C": 0.0}}}, "values": {"migration barrier, eV": {"r²SCAN": 1.02, "PBEsol": 1.02, "RPBE": 0.99, "optB86b-vdW": 1.0, "HSE06": 1.02}, "solution energy, eV": {"r²SCAN": 4.48, "PBEsol": 4.54, "RPBE": 4.45, "optB86b-vdW": 4.35}, "highest saddle over the guest's own element, eV": {"r²SCAN": 5.5, "PBEsol": 5.56, "RPBE": 5.44, "optB86b-vdW": 5.35}, "directions": "That barrier is for travel along [0 0 1] or any equivalent.", "migration barrier in all three dimensions, eV": {"r²SCAN": 1.66, "PBEsol": 1.83, "RPBE": 1.65, "optB86b-vdW": 1.74}, "agreement": "r²SCAN, PBEsol, RPBE and optB86b-vdW put the migration barrier from 0.99 to 1.02 eV, a spread of 3% of r²SCAN's value."}, "rates": {"about": "Each is log₁₀ of a rate in s⁻¹, as ν exp(−E/kT) with that functional's energy. ν is 4.6 THz, the frequency in a sine-shaped well of the limiting hop's r²SCAN height, length and mass. That leaves out the entropy and the number of equivalent hops, which can add two or more decades, and an error of 0.1 eV is 0.75 decades at 400 °C.", "one interstitial's passages over the highest saddle": {"100 °C": {"r²SCAN": -1.1, "PBEsol": -1.1, "RPBE": -0.7, "optB86b-vdW": -0.8}, "400 °C": {"r²SCAN": 5.1, "PBEsol": 5.0, "RPBE": 5.3, "optB86b-vdW": 5.2}, "800 °C": {"r²SCAN": 7.9, "PBEsol": 7.9, "RPBE": 8.0, "optB86b-vdW": 8.0}}}, "the lowest form, in r²SCAN": {"form": "The guest lies off the sites, 2.07 Å from the nearest.", "guest's nearest atoms' distances, Å": {"C": [2.26, 2.27], "Mo": [2.37, 2.37, 2.37, 2.37, 2.41, 2.41]}, "guest's Bader charge, e": 1.63, "guest's Bader volume, Å³": 5.9, "guest's moment, μB": 0.0, "relaxation volume, Å³": 14.3, "atoms around the guest (x y z from it, Å)": "C -2.26 -0.01 0.00; C 2.27 -0.01 -0.01; Mo -1.33 1.75 0.89; Mo 1.33 -0.13 1.96; Mo -1.32 -0.13 -1.97; Mo 1.33 1.74 -0.90; Mo -1.33 -1.76 0.99; Mo 1.33 -1.75 -1.00; C 0.00 -3.07 -0.01; C -0.03 -1.58 2.64; C 0.04 -1.58 -2.65; C 0.00 3.13 -0.01"}, "the highest saddle, in r²SCAN": {"on a hop in which": "the guest moves 1.6 Å and an atom of Mo moves 1.3 Å", "guest's nearest atoms' distances, Å": {"C": [2.14, 2.26, 2.64], "Mo": [2.3, 2.34, 2.53, 2.62, 2.78]}, "guest's Bader charge, e": 1.83, "guest's Bader volume, Å³": 5.8, "guest's moment, μB": 0.0, "relaxation volume, Å³": 14.5, "atoms around the guest (x y z from it, Å)": "C -1.70 0.67 1.11; C -1.62 -0.72 -1.41; Mo -1.45 -1.65 0.67; Mo 2.03 0.95 -0.70; Mo -0.62 2.44 0.21; Mo -0.51 0.82 -2.43; C 0.58 -2.29 1.19; Mo 1.78 -0.72 2.01; C 0.63 2.37 -1.50; Mo 1.79 -2.21 -0.54; Mo -0.57 0.73 2.84; Mo -2.89 0.74 -0.59; Mo -0.59 -2.27 -2.35; C 3.02 0.76 1.14; C 3.01 -0.73 -1.49"}, "path": {"about": "Energies here are r²SCAN's with the quicker settings, over form A, which is the lowest with the final ones. These hops can be repeated without end, and each round advances the guest by 2.6 Å along [0 0 1] on average.", "forms": {"A": {"energy, eV": 0.0, "form": "The guest lies off the sites, 2.07 Å from the nearest."}, "B": {"energy, eV": 0.93, "form": "The guest lies off the sites, 0.78 Å from the nearest. Empty or shared site: Mo (0.8 Å from the guest). An atom of Mo (2.3 Å from the guest) lies off the sites, 2.22 Å from an atom of C."}}, "hops": [{"from": "A", "to": "B", "in which": "the guest moves 1.6 Å and an atom of Mo moves 1.3 Å", "top, eV": 1.01}, {"from": "B", "to": "A", "in which": "the guest moves 1.71 Å and an atom of Mo moves 1.3 Å", "top, eV": 1.0}]}, "run_times": ["r²SCAN relaxation of the perfect supercell, in our DFT code (144 atoms): 133 s on 16 vCPUs (AMD EPYC).", "r²SCAN single points at the full cutoff, on the fine mesh with a search for lower electronic states, and on the coarse mesh, in our DFT code, 6 runs (144 to 145 atoms): 696 to 3,248 s each on 32 vCPUs (AMD EPYC, Intel Xeon).", "single points in PBEsol, RPBE, optB86b-vdW, in our DFT code, 2 runs (144 to 145 atoms): 395 to 1,977 s each on 8 vCPUs (AMD EPYC).", "relaxations of a reference crystal or molecule in each functional, in our DFT code, 8 runs (1 to 12 atoms): 5 to 66 s each on 8 vCPUs (AMD EPYC, Intel Xeon).", "a search for forms and paths with the learned potential PET-OMat-S 1.0, which only proposes structures (145 atoms): 799 s on 8 vCPUs (Intel Xeon).", "a stretch of the search for the lowest path, which is many r²SCAN relaxations and elastic bands, in our DFT code, 4 runs (145 atoms): 920 to 4,242 s each on 16 vCPUs (AMD EPYC, Intel Xeon).", "single points in HSE06, in our DFT code (145 atoms): 68 s on one H200."]}